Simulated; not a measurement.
{"formula": "Ba2GaAsTe5", "space_group": "Pnma", "property": "effective masses", "method": {"name": "r²SCAN+rVV10 without spin–orbit coupling or phonons, as the bare bands' conductivity masses, averaged over each edge's carriers at 300 K", "program": "The DFT code and BoltzTraP2 26.3.1", "known_error": "In our tests against HSE06 with spin–orbit coupling, r²SCAN's mean masses were 8% off for the electrons of 12 semiconductors and 13% off for the holes of nine, which were mostly too light."}, "notes": ["A carrier's mass is the harmonic mean over directions.", "The distance to the next band is the least at one k-point, among the states within 0.1 eV of the edge.", "Spin–orbit coupling on its heavy atoms can change the masses markedly.", "Coordinates of k are in the reciprocal axes of the conventional cell.", "The remaining notes are on the crystal's structure and ground state.", "The gap in r²SCAN+rVV10 is typically 20 to 30% too narrow, by our tests.", "With spin–orbit coupling a gap in r²SCAN+rVV10 is usually too narrow, so it needn't be nearer the real one than the gap without."], "caution": "The crystal's structure or ground state is in some doubt; see the notes after the results.", "structure": {"cell": {"a": 13.58, "b": 9.47, "c": 9.775}, "sites": [["Ba", "8d", 0.1745, 0.0069, 0.1296], ["Ga", "4c", 0.4017, 0.25, 0.3394], ["As", "4c", 0.4629, 0.25, 0.992], ["Te", "4c", 0.0121, 0.25, 0.9453], ["Te", "4c", 0.2161, 0.25, 0.4017], ["Te", "4c", 0.2834, 0.25, 0.8928], ["Te", "8d", 0.0563, 0.5377, 0.6721]], "relaxed_in": "r²SCAN+rVV10", "starting_structure": "a guess, made by putting other elements into another crystal's structure, and relaxing or resizing it with learned potentials"}, "values": {"electron_mass_mₑ": 0.38, "electron_masses_by_direction_mₑ": {"along b": 0.27, "along a": 0.36, "along c": 0.69}, "electron_density_of_states_mass_mₑ": 0.7, "effective_density_of_conduction_states_at_300_K_per_cm3": 1.5e+19, "conduction_bottom_at": "zone-boundary point k = (0.5, 0, 0.5)", "distance_to_the_next_conduction_band_eV": 0.0, "hole_mass_mₑ": 2.8, "hole_masses_by_direction_mₑ": {"along b": 1.7, "along c": 3.1, "along a": 6.1}, "hole_density_of_states_mass_mₑ": 6.9, "effective_density_of_valence_states_at_300_K_per_cm3": 4.6e+20, "valence_top_at": "near k = (0, 0.48, 0.15)", "distance_to_the_next_valence_band_eV": 0.0}, "ground_state": {"method": "r²SCAN+rVV10", "program": "dft", "energy_above_hull_meV_per_atom": 0, "magnetic_order": "none"}, "notes_on_the_results": {"notes": ["Two bands meet at the conduction bottom, to within 5 meV.", "The remaining notes are on the crystal's structure and ground state.", "The ground state's band edges weren't searched for again with spin–orbit coupling, so its gap with that may be too wide."]}, "run_times": {"this_property": ["r²SCAN+rVV10 single point with band energies, 7 runs (36 atoms, 8 k-points): from 12 s (bands at 1 k-point) to 5.3 min (bands at 320 k-points) on 16 vCPUs, summing to 16 min.", "BoltzTraP2, band interpolation and Boltzmann transport (36 atoms, 16 bands, 596 irreducible k-points): 7 s on 4 vCPUs (Intel Xeon).", "Together these used 4.4 vCPU-hours."]}}